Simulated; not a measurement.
{"formula": "Ca2LaNi6Zn9", "space_group": "P6/mmm", "property": "plasma frequency and Fermi velocity", "method": {"name": "r²SCAN", "program": "The DFT code and BoltzTraP2 26.3.1", "known_error": "In our tests on 28 metals, its plasma frequencies missed the measured ones by 13% in the median and were mostly too high, most of all in the magnets Fe and FeSn, at 1.7 and 2.6 times the measured."}, "notes": ["BoltzTraP2 interpolated the bands from 2720 irreducible k-points. The sums over the Fermi surface are at 300 K, without spin–orbit coupling. The plasma frequency is Drude's, unscreened. All electrons are taken to have one mean free path λ, which isn't calculated. Correlations that make electrons heavier are left out."], "structure": {"cell": {"a": 8.858, "c": 4.122}, "sites": [["Ca", "2c", "1/3", "2/3", 0], ["La", "1b", 0, 0, 0.5], ["Ni", "6m", 0.1803, 0.3606, 0.5], ["Zn", "3g", 0.5, 0, 0.5], ["Zn", "6j", 0.2981, 0, 0]], "relaxed_in": "r²SCAN", "starting_structure": "a guess, made by putting other elements into another crystal's structure, and relaxing or resizing it with learned potentials"}, "values": {"plasma_frequency_eV": 4.13, "rms_fermi_velocity_1e5_m_per_s": 3.9, "resistivity_times_mean_free_path_1e-16_ohm_m2": 13.6, "lowest_plasma_frequency_eV": 3.19, "highest_plasma_frequency_eV": 5.55, "resistivity_times_mean_free_path_along_best_axis_1e-16_ohm_m2": 8.53, "resistivity_times_mean_free_path_along_worst_axis_1e-16_ohm_m2": 19.3}, "ground_state": {"method": "r²SCAN", "program": "dft", "energy_above_hull_meV_per_atom": 0, "magnetic_order": "none"}, "notes_on_the_results": {"notes": ["The plasma frequency is 3.19 eV in the ab plane and 5.55 along c, with a root mean square of 4.13. On their own k-mesh, these sums have 0.67 states per eV and atom at the Fermi level.", "The resistivity times λ is 19.3 × 10⁻¹⁶ Ω m² in the ab plane and 8.53 along c, with a harmonic mean of 13.6."]}, "run_times": {"this_property": ["r²SCAN single point with band energies, 14 runs (18 atoms, 250 k-points): from 13 s (bands at 36 k-points) to 83 s (bands at 907 k-points) on 16 vCPUs, summing to 11 min.", "BoltzTraP2, band interpolation and Boltzmann transport, 6 runs (18 atoms, 9 bands): from 3 s (90 irreducible k-points) to 89 s (2,720 irreducible k-points) on 4 vCPUs (AMD EPYC), summing to 2.0 min.", "Together these used 3.1 vCPU-hours."]}}